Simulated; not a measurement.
{"material": "Fm-3m ZrN(100) on R3m MoS₂(0001)", "family": "metals on semiconductors and insulators", "design": {"substrate": "MoS2 R3m", "film": "ZrN", "fit": 1}, "method": "One abrupt interface between two stoichiometric slabs in vacuum, at 0 K, with the film strained to the substrate. Indices are on the axes of each space group's standard setting. Each crystal was relaxed beforehand in r²SCAN+rVV10 in VASP. The learned potential PET-MAD ranked its faces and endings, and with D3 chose the arrangement, and but for magnetic metals and some other magnets set the film's thinning and inner displacements and each slab's far face, which DFT holds as they are. r²SCAN+rVV10 in our DFT code (PAW, 480 eV, dipole correction) relaxed up to 6 Å on each side of the interface, and the same atoms of each slab alone, for up to three pairs of endings. The values are those of the pair with the highest work of separation less the cost of its two cuts, which is the potential's less what the bare slabs gain in DFT. Band edges are those of the unstrained bulk crystals in HSE06, plus any spin–orbit shift from r²SCAN in VASP, lined up by the atoms' potentials in each slab's middle, and followed to the interface along any field there.", "check_against_measurements": {"summary": "The barriers were compared with published measurements on 249 pairs, whatever face was measured and with a pair's two barriers related by its measured gap, and were 0.45 eV off for electrons and 0.53 for holes (root mean square), with the largest misses on wide gaps. Their differences between two substrates under one metal beat predicting none, though for electrons only narrowly without the gaps of over 5 eV, but those between two metals on one substrate didn't: they were 0.44 eV off against 0.38, though 70% of those measured at 0.2 eV or more had the right sign. The works were compared with those of 62 pairs, mostly from liquid drops on ceramics or glass and then raised by 28% (the median by which the solid metals' calculated surface energies exceed their liquids' measured surface tensions), and were 0.76 J/m² too high on average, most of all on nitrides, SiC and diamond, and their differences were worse than predicting none (1.04 against 0.54 J/m²). The dipole is unchecked. Where two metals' barriers were calculated to differ by 0.65 eV or more, the measured difference was typically a third of that, so a ranking of metals is the calculation's, and may not hold in real contacts. The 25 electron barriers that were calculated at 0.6 eV or less, with 1.5 eV or more for holes, were 0.5 eV too low on average. About a fifth of the library was added after this comparison: most of its magnets, ordered alloys and semimetals, every crystal of over 24 atoms, and those with Pr, Nd or a noble gas. Eleven electron barriers with those metals, seven of them Cr's, were then 0.77 eV off, or 0.43 without Cr on BN, which was 2.2 eV too low. Three more were stopped unfinished.", "properties": {"electron barrier": {"bar": "missed, with an error in a change of substrate of 0.63 eV, against a bar of 0.40 and 1.31 for predicting no change", "least_change_taken_as_resolved": "0.65 eV"}, "hole barrier": {"bar": "missed, with an error in a change of substrate of 0.80 eV, against a bar of 0.40 and 1.71 for predicting no change", "least_change_taken_as_resolved": "0.8 eV"}}, "failed": {"a barrier's change between two metals on one substrate": "an error of 0.44 eV, against a bar of 0.40 and 0.38 for predicting no change", "work of separation": "an error in a change of 1.04 J/m², against a bar of 0.45 and 0.54 for predicting no change"}}, "known_limit": "Against measurements of liquid metals on crystals with a gap, this method's works of separation did worse than predicting no change. They are those of ideal, clean faces, and can be many times the measured ones, above all on diamond, SiC and nitrides. Our DFT code often warns that a k-mesh, which is shifted off Γ, lacks the crystal's symmetry. For 107 bulk crystals with that warning, the HSE06 gaps were within 0.1 eV of VASP's. Its effect on the slabs is untested.", "warnings": ["Nothing tests how far the two crystals would react in time, or whether this interface could be grown. Other faces, endings or oxygen contents can give very different values."], "substrate": {"formula": "MoS2", "space_group": "R3m", "lattice_lengths_A": [3.178, 3.178, 18.608], "face": "(0001)", "cells_in_the_ending": 1, "outer_planes_before_relaxing": "S, Mo at 1.6 Å", "on_the_relaxed_bare_face": "each element's outermost atom lies at a depth of 0.0 Å for S and 1.6 Å for Mo", "hse06_gap_eV": 1.41, "r2scan_rvv10_gap_without_spin_orbit_coupling_eV": 1.02, "spin_orbit_coupling_included": true, "bare_ionisation_energy_eV": 5.74, "bare_electron_affinity_eV": 4.33}, "film": {"formula": "ZrN", "space_group": "Fm-3m", "lattice_lengths_A": [4.58, 4.58, 4.58], "face": "(100)", "cells_in_the_ending": 1, "outer_planes_before_relaxing": "ZrN, ZrN at 2.3 Å", "on_the_relaxed_bare_face": "each element's outermost atom lies at a depth of 0.0 Å for N and 0.2 Å for Zr", "note": "The lattice lengths are the unstrained crystal's, and the bare levels the strained film's.", "bare_work_function_eV": 2.17}, "fit": "5 cells of ZrN(100) on 6 of MoS₂(0001), with [011] along [1-210], in 52.5 Å² and 132 atoms; the film is strained by +2.0% and −1.9% in the plane and +0.2% along its normal", "values": {"electron_barrier_eV": 0.37, "hole_barrier_eV": 1.04, "work_of_separation_J_per_m2": 1.02, "shortest_distance_across_A": 2.8, "interface_dipole_eV": -2.52}, "standard_errors": {}, "definitions": {"electron_barrier_eV": "The substrate's conduction edge less the Fermi level.", "hole_barrier_eV": "The Fermi level less the substrate's valence edge.", "work_of_separation_J_per_m2": "The energy to part the interface into two relaxed slabs, with the film still strained.", "shortest_distance_across_A": "The shortest distance between an atom of the substrate and one of the film.", "interface_dipole_eV": "How far joining raises the film's levels against the substrate's, from where a common vacuum level puts them."}, "search": ["the learned potential PET-MAD, with D3's dispersion, relaxed 32 placings, and has a work of separation of 1.19 J/m² for this one", "MoS₂ ends, before relaxing and in one cell of its face, in S, Mo at 1.6 Å", "ZrN ends, before relaxing and in one cell of its face, in ZrN, ZrN at 2.3 Å"], "other_endings": [], "bonding": "shortest distance across 2.80 Å (Zr–S, the film's atom first); contacts within 1.17 times their covalent radii and 0.7 Å of both atoms' shortest: Zr–S 9.5 per nm² at 2.80–3.25 Å", "structure": {"cell_A": [[3.178, 0.0, 0.0], [0.0, 16.511, 0.0], [0.0, 0.0, 50.4]], "symbols": "S Mo S S Mo S S Mo S S Mo S S Mo S S Mo S S Mo S S Mo S S Mo S S Mo S S Mo S S Mo S S Mo S S Mo S S Mo S S Mo S S Mo S S Mo S S Mo S S Mo S S Mo S S Mo S S Mo S S Mo S Zr N Zr N Zr N Zr N Zr N Zr N Zr N Zr N Zr N Zr N Zr N Zr N Zr N Zr N Zr N Zr N Zr N Zr N Zr N Zr N Zr N Zr N Zr N Zr N Zr N Zr N Zr N Zr N Zr N Zr N", "substrate_atoms": 72, "positions_from_the_learned_potential_A": [[1.59, 0.93, 7.23], [1.59, 2.76, 8.78], [1.59, 0.93, 10.34], [3.18, 0.0, 13.37], [3.18, 1.83, 14.92], [0.0, 0.0, 16.48], [-0.0, 1.83, 19.57], [1.59, 0.92, 21.13], [0.0, 1.83, 22.68], [1.62, 0.96, 25.82], [1.58, 2.77, 27.42], [1.66, 0.87, 28.92], [3.18, 3.68, 7.23], [3.18, 5.51, 8.78], [3.18, 3.68, 10.34], [1.59, 2.75, 13.37], [1.59, 4.59, 14.92], [1.59, 2.75, 16.48], [1.59, 4.59, 19.57], [3.18, 3.67, 21.13], [1.59, 4.59, 22.68], [3.18, 3.67, 25.85], [0.04, 5.56, 27.36], [3.14, 3.75, 28.95], [1.59, 6.43, 7.23], [1.59, 8.26, 8.78], [1.59, 6.43, 10.34], [-0.0, 5.5, 13.37], [3.18, 7.34, 14.92], [0.0, 5.5, 16.48], [-0.0, 7.34, 19.57], [1.59, 6.42, 21.13], [0.0, 7.34, 22.68], [1.62, 6.39, 25.74], [1.59, 8.31, 27.19], [1.65, 6.58, 28.85], [3.18, 9.18, 7.23], [3.18, 11.02, 8.78], [3.18, 9.18, 10.34], [1.59, 8.26, 13.37], [1.59, 10.09, 14.92], [1.59, 8.26, 16.48], [1.59, 10.09, 19.57], [3.18, 9.17, 21.13], [1.59, 10.09, 22.68], [0.0, 9.15, 25.58], [0.02, 11.03, 27.07], [3.16, 9.28, 28.69], [1.59, 11.93, 7.23], [1.59, 13.77, 8.78], [1.59, 11.93, 10.34], [-0.0, 11.01, 13.37], [3.18, 12.84, 14.92], [0.0, 11.01, 16.48], [-0.0, 12.84, 19.57], [1.59, 11.92, 21.13], [0.0, 12.84, 22.68], [1.61, 11.97, 25.53], [1.59, 13.75, 27.16], [1.63, 11.89, 28.63], [3.18, 14.69, 7.23], [3.18, 0.01, 8.78], [3.18, 14.69, 10.34], [1.59, 13.76, 13.37], [1.59, 15.59, 14.92], [1.59, 13.76, 16.48], [1.59, 15.59, 19.57], [3.18, 14.68, 21.13], [1.59, 15.59, 22.68], [0.01, 14.75, 25.66], [0.04, 16.49, 27.34], [3.16, 14.56, 28.77], [0.83, 12.19, 42.97], [2.42, 10.54, 43.17], [2.42, 13.84, 40.79], [0.83, 12.19, 40.82], [0.83, 12.19, 38.51], [2.42, 13.84, 38.51], [2.42, 13.84, 36.22], [0.83, 12.19, 36.22], [0.83, 12.19, 33.93], [2.42, 13.85, 33.87], [2.44, 13.86, 31.68], [0.83, 12.2, 31.65], [0.83, 8.89, 42.97], [2.42, 7.24, 43.17], [2.42, 10.54, 40.79], [0.83, 8.89, 40.82], [0.83, 8.89, 38.51], [2.42, 10.54, 38.51], [2.42, 10.54, 36.22], [0.83, 8.89, 36.22], [0.83, 8.89, 33.93], [2.42, 10.54, 33.86], [2.42, 10.53, 31.67], [0.85, 8.87, 31.64], [0.83, 5.59, 42.97], [2.42, 3.94, 43.17], [2.42, 7.24, 40.79], [0.83, 5.59, 40.82], [0.83, 5.59, 38.51], [2.42, 7.24, 38.51], [2.42, 7.24, 36.22], [0.83, 5.59, 36.22], [0.83, 5.59, 33.95], [2.42, 7.24, 33.87], [2.39, 7.22, 31.67], [0.82, 5.57, 31.67], [0.83, 2.29, 42.97], [2.42, 0.64, 43.17], [2.42, 3.94, 40.79], [0.83, 2.29, 40.82], [0.83, 2.29, 38.51], [2.42, 3.94, 38.51], [2.42, 3.94, 36.22], [0.83, 2.29, 36.22], [0.83, 2.28, 33.95], [2.42, 3.94, 33.89], [2.45, 3.93, 31.69], [0.83, 2.29, 31.68], [0.83, 15.5, 42.97], [2.42, 13.85, 43.17], [2.42, 0.63, 40.79], [0.83, 15.49, 40.82], [0.83, 15.5, 38.51], [2.42, 0.64, 38.51], [2.42, 0.64, 36.22], [0.83, 15.5, 36.22], [0.83, 15.5, 33.94], [2.41, 0.64, 33.89], [2.38, 0.64, 31.68], [0.83, 15.52, 31.65]], "relaxed_positions_A": [[1.59, 0.93, 7.23], [1.59, 2.76, 8.78], [1.59, 0.93, 10.34], [3.18, 0.0, 13.37], [3.18, 1.83, 14.92], [0.0, 0.0, 16.48], [0.0, 1.83, 19.57], [1.59, 0.92, 21.13], [0.0, 1.83, 22.68], [1.62, 0.96, 25.88], [1.57, 2.82, 27.44], [1.64, 0.89, 28.95], [3.18, 3.68, 7.23], [3.18, 5.51, 8.78], [3.18, 3.68, 10.34], [1.59, 2.75, 13.37], [1.59, 4.59, 14.92], [1.59, 2.75, 16.48], [1.59, 4.59, 19.57], [3.18, 3.67, 21.13], [1.59, 4.59, 22.68], [3.16, 3.68, 25.86], [0.03, 5.54, 27.37], [3.14, 3.76, 28.99], [1.59, 6.43, 7.23], [1.59, 8.26, 8.78], [1.59, 6.43, 10.34], [0.0, 5.5, 13.37], [3.18, 7.34, 14.92], [0.0, 5.5, 16.48], [0.0, 7.34, 19.57], [1.59, 6.42, 21.13], [0.0, 7.34, 22.68], [1.62, 6.4, 25.78], [1.59, 8.31, 27.23], [1.64, 6.58, 28.9], [3.18, 9.18, 7.23], [3.18, 11.02, 8.78], [3.18, 9.18, 10.34], [1.59, 8.26, 13.37], [1.59, 10.09, 14.92], [1.59, 8.26, 16.48], [1.59, 10.09, 19.57], [3.18, 9.17, 21.13], [1.59, 10.09, 22.68], [-0.01, 9.16, 25.63], [0.02, 11.01, 27.14], [3.15, 9.27, 28.77], [1.59, 11.93, 7.23], [1.59, 13.77, 8.78], [1.59, 11.93, 10.34], [0.0, 11.01, 13.37], [3.18, 12.84, 14.92], [0.0, 11.01, 16.48], [0.0, 12.84, 19.57], [1.59, 11.92, 21.13], [0.0, 12.84, 22.68], [1.6, 11.98, 25.61], [1.58, 13.76, 27.24], [1.62, 11.87, 28.72], [3.18, 14.69, 7.23], [3.18, 0.01, 8.78], [3.18, 14.69, 10.34], [1.59, 13.76, 13.37], [1.59, 15.59, 14.92], [1.59, 13.76, 16.48], [1.59, 15.59, 19.57], [3.18, 14.68, 21.13], [1.59, 15.59, 22.68], [-0.01, 14.74, 25.72], [0.02, 16.46, 27.38], [3.14, 14.56, 28.88], [0.83, 12.19, 42.98], [2.42, 10.54, 43.18], [2.42, 13.84, 40.8], [0.83, 12.19, 40.83], [0.83, 12.19, 38.52], [2.42, 13.84, 38.52], [2.42, 13.84, 36.23], [0.83, 12.19, 36.23], [0.83, 12.2, 33.96], [2.42, 13.85, 33.87], [2.46, 13.86, 31.67], [0.82, 12.2, 31.7], [0.83, 8.89, 42.98], [2.42, 7.24, 43.18], [2.42, 10.54, 40.8], [0.83, 8.89, 40.83], [0.83, 8.89, 38.52], [2.42, 10.54, 38.52], [2.42, 10.54, 36.23], [0.83, 8.89, 36.23], [0.83, 8.89, 33.96], [2.42, 10.54, 33.85], [2.42, 10.54, 31.67], [0.84, 8.88, 31.7], [0.83, 5.59, 42.98], [2.42, 3.94, 43.18], [2.42, 7.24, 40.8], [0.83, 5.59, 40.83], [0.83, 5.59, 38.52], [2.42, 7.24, 38.52], [2.42, 7.24, 36.23], [0.83, 5.59, 36.23], [0.83, 5.59, 33.97], [2.42, 7.24, 33.87], [2.38, 7.22, 31.68], [0.82, 5.57, 31.72], [0.83, 2.29, 42.98], [2.42, 0.64, 43.18], [2.42, 3.94, 40.8], [0.83, 2.29, 40.83], [0.83, 2.29, 38.52], [2.42, 3.94, 38.52], [2.42, 3.94, 36.23], [0.83, 2.29, 36.23], [0.83, 2.28, 33.98], [2.42, 3.94, 33.9], [2.46, 3.93, 31.7], [0.83, 2.29, 31.72], [0.83, 15.5, 42.98], [2.42, 13.84, 43.18], [2.42, 0.63, 40.8], [0.83, 15.49, 40.83], [0.83, 15.49, 38.52], [2.42, 0.63, 38.52], [2.42, 0.63, 36.23], [0.83, 15.49, 36.23], [0.83, 15.5, 33.97], [2.42, 0.64, 33.89], [2.38, 0.65, 31.69], [0.84, 15.52, 31.71]], "largest_force_eV_per_A": 0.07}, "run_times": ["structure search with the learned potential PET-MAD and D3 (132 atoms): 138 s on 16 vCPUs (AMD EPYC).", "r²SCAN+rVV10 potentials and edges of a bulk crystal in our DFT code (3 atoms): 9 s on 16 vCPUs (AMD EPYC).", "HSE06 band edges of a bulk crystal in our DFT code (3 atoms): 17 s on 16 vCPUs (AMD EPYC).", "r²SCAN+rVV10 relaxation of a slab in our DFT code, 3 runs (60 to 132 atoms): 75 to 724 s each on 16 vCPUs (Intel Xeon).", "r²SCAN+rVV10 single point of a slab in our DFT code, 3 runs (60 to 132 atoms): 72 to 300 s each on 16 vCPUs (Intel Xeon)."]}